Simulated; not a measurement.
{"material": "Cmc2₁ Bi₂GeO₅(110) on Pna2₁ BiInO₃(100)", "family": "junctions of semiconductors and insulators", "design": {"substrate": "BiInO3", "film": "Bi2GeO5", "fit": 1}, "method": "One abrupt interface between two stoichiometric slabs in vacuum, at 0 K, with the film strained to the substrate. Indices are on the axes of each space group's standard setting. Each crystal was relaxed beforehand in r²SCAN+rVV10 in VASP. The learned potential PET-MAD ranked its faces and endings, and with D3 chose the arrangement, and but for magnetic metals and some other magnets set the film's thinning and inner displacements and each slab's far face, which DFT holds as they are. r²SCAN+rVV10 in our DFT code (PAW, 480 eV, dipole correction) relaxed up to 6 Å on each side of the interface, and the same atoms of each slab alone, for up to three pairs of endings. The values are those of the pair with the highest work of separation less the cost of its two cuts, which is the potential's less what the bare slabs gain in DFT. Band edges are those of the unstrained bulk crystals in HSE06, plus any spin–orbit shift, lined up by the atoms' potentials in each slab's middle, and followed to the interface along any field there. The spin–orbit shifts of BiInO₃ and Bi₂GeO₅ are HSE06's own, on that build. They're how far the whole zone's edges move, against the mean potential, when the coupling is turned on.", "check_against_measurements": {"summary": "The valence offsets were compared with published measurements on 103 pairs, whatever face was measured, and the conduction offsets on 40, many of them derived from measured gaps. They were 0.91 and 0.93 eV off (root mean square). Half of the valence offsets were within 0.38 eV, but 19 missed by over 1 eV, and the worst by 3.9 eV. Sorted afterwards, those with a face that is said to be made neutral by a partly filled plane, or with a warning of a field, did no better than predicting no change, and those with a gap of over 6 eV were about 1.2 eV off. The work and the dipole are unchecked. About a fifth of the library was added after this comparison: most of its magnets, ordered alloys and semimetals, every crystal of over 24 atoms, and those with Pr, Nd or a noble gas.", "properties": {"valence offset": {"bar": "missed, with a mean error in a change of 0.92 eV, against a bar of 0.35 and 1.76 for predicting no change", "least_change_taken_as_resolved": "0.95 eV"}, "conduction offset": {"bar": "missed, with a mean error in a change of 0.70 eV, against a bar of 0.35 and 1.42 for predicting no change", "least_change_taken_as_resolved": "0.95 eV"}}}, "known_limit": "Our DFT code often warns that a k-mesh, which is shifted off Γ, lacks the crystal's symmetry. For 107 bulk crystals with that warning, the HSE06 gaps were within 0.1 eV of VASP's. Its effect on the slabs is untested.", "warnings": ["Nothing tests how far the two crystals would react in time, or whether this interface could be grown. Other faces, endings or oxygen contents can give very different values."], "caution": "Some of these results are doubtful; see the notes after them.", "substrate": {"formula": "BiInO3", "space_group": "Pna2_1", "lattice_lengths_A": [5.972, 5.618, 8.322], "face": "(100)", "cells_in_the_ending": 1, "outer_planes_before_relaxing": "O₂, BiO at 0.9 Å, In₂O at 1.3 Å, Bi at 1.6 Å", "on_the_relaxed_bare_face": "each element's outermost atom lies at a depth of 0.0 Å for O, 0.5 Å for Bi and 1.1 Å for In", "hse06_gap_eV": 3.68, "r2scan_rvv10_gap_without_spin_orbit_coupling_eV": 3.42, "spin_orbit_coupling_included": true, "bare_ionisation_energy_eV": 6.91, "bare_electron_affinity_eV": 3.23}, "film": {"formula": "Bi2GeO5", "space_group": "Cmc2_1", "lattice_lengths_A": [15.671, 5.484, 5.356], "face": "(110)", "cells_in_the_ending": 1, "outer_planes_before_relaxing": "BiO, O₃ at 1.0 Å, Ge at 1.3 Å, BiO at 1.8 Å", "on_the_relaxed_bare_face": "each element's outermost atom lies at a depth of 0.0 Å for Bi, 0.4 Å for O and 1.7 Å for Ge", "note": "The lattice lengths are the unstrained crystal's, and the bare levels the strained film's.", "hse06_gap_eV": 3.43, "r2scan_rvv10_gap_without_spin_orbit_coupling_eV": 2.92, "spin_orbit_coupling_included": true, "bare_ionisation_energy_eV": 6.1, "bare_electron_affinity_eV": 2.66}, "fit": "1 cell of Bi₂GeO₅(110) on 1 of BiInO₃(100), with [001] along [010], in 46.8 Å² and 134 atoms; the film is strained by +4.9% and +0.2% in the plane and −0.8% along its normal", "values": {"valence_offset_eV": -0.47, "conduction_offset_eV": -0.71, "work_of_separation_J_per_m2": 1.25, "shortest_distance_across_A": 2.09, "interface_dipole_eV": -1.28, "alignment": "staggered (type II), with the lower conduction edge in Bi₂GeO₅ and the higher valence edge in BiInO₃"}, "standard_errors": {}, "definitions": {"valence_offset_eV": "The film's valence edge less the substrate's.", "conduction_offset_eV": "The film's conduction edge less the substrate's.", "work_of_separation_J_per_m2": "The energy to part the interface into two relaxed slabs, with the film still strained.", "shortest_distance_across_A": "The shortest distance between an atom of the substrate and one of the film.", "interface_dipole_eV": "How far joining raises the film's levels against the substrate's, from where a common vacuum level puts them."}, "search": ["the learned potential PET-MAD, with D3's dispersion, relaxed 32 placings, and has a work of separation of 1.22 J/m² for this one", "BiInO₃ ends, before relaxing and in one cell of its face, in O₂, BiO at 0.9 Å, In₂O at 1.3 Å, Bi at 1.6 Å", "Bi₂GeO₅ ends, before relaxing and in one cell of its face, in BiO, O₃ at 1.0 Å, Ge at 1.3 Å, BiO at 1.8 Å"], "other_endings": [], "bonding": "shortest distance across 2.09 Å (Bi–O, the film's atom first); contacts within 1.17 times their covalent radii and 0.7 Å of both atoms' shortest: Bi–O 4.3 per nm² at 2.09–2.23 Å, O–In 4.3 per nm² at 2.23–2.26 Å", "structure": {"cell_A": [[5.618, 0.0, 0.0], [0.0, 8.322, 0.0], [0.0, 0.0, 56.0]], "symbols": "O O Bi O In In O Bi O O O O Bi O In In O Bi O O O O Bi O In In O Bi O O O O Bi O In In O Bi O O O O Bi O In In O Bi O O O O Bi O In In O Bi O O O O Bi O In In O Bi O O Bi O O O O Ge Bi O O Bi Ge O O O O Bi Bi O O O O Ge Bi O O Bi Ge O O O O Bi Bi O O O O Ge Bi O O Bi Ge O O O O Bi Bi O O O O Ge Bi O O Bi Ge O O O O Bi", "substrate_atoms": 70, "positions_from_the_learned_potential_A": [[3.83, 5.84, 7.59], [3.94, 1.86, 7.66], [3.04, 0.0, 8.12], [0.73, 3.95, 8.29], [5.56, 5.93, 8.71], [0.02, 2.03, 8.79], [4.98, 8.03, 8.98], [2.85, 4.31, 8.78], [1.87, 6.19, 9.56], [1.8, 1.15, 9.68], [4.52, 5.35, 10.48], [4.77, 1.95, 10.74], [5.58, 8.25, 11.29], [2.13, 3.85, 11.28], [2.78, 5.98, 11.59], [2.78, 1.85, 11.55], [3.44, 8.02, 11.87], [5.61, 4.11, 12.0], [0.9, 6.11, 12.6], [1.09, 1.2, 12.83], [3.9, 5.37, 13.36], [3.71, 1.94, 13.61], [2.82, 8.31, 14.24], [0.64, 3.87, 14.31], [5.62, 6.02, 14.59], [0.0, 1.86, 14.59], [4.98, 8.03, 14.87], [2.8, 4.15, 14.94], [1.91, 6.1, 15.57], [1.72, 1.2, 15.82], [4.52, 5.37, 16.35], [4.72, 1.94, 16.59], [5.61, 8.31, 17.22], [2.17, 3.87, 17.3], [2.81, 6.02, 17.57], [2.81, 1.86, 17.58], [3.45, 8.03, 17.85], [0.01, 4.15, 17.93], [0.9, 6.1, 18.56], [1.09, 1.2, 18.8], [3.9, 5.37, 19.33], [3.71, 1.94, 19.58], [2.82, 8.31, 20.21], [0.64, 3.87, 20.28], [5.62, 6.02, 20.56], [0.0, 1.86, 20.56], [4.98, 8.03, 20.84], [2.8, 4.15, 20.91], [1.91, 6.1, 21.54], [1.72, 1.2, 21.79], [4.52, 5.37, 22.32], [4.72, 1.93, 22.55], [0.03, 0.01, 23.23], [2.22, 3.88, 23.25], [2.84, 5.99, 23.55], [2.82, 1.87, 23.5], [3.44, 8.04, 23.88], [0.03, 4.12, 23.88], [0.9, 6.09, 24.45], [1.12, 1.32, 24.72], [3.98, 5.23, 25.3], [3.8, 2.22, 25.53], [2.9, 0.04, 26.14], [0.77, 3.85, 26.18], [0.04, 6.05, 26.47], [0.09, 1.8, 26.64], [5.04, 8.09, 26.44], [2.87, 3.81, 26.74], [2.03, 6.33, 27.1], [1.98, 1.69, 27.6], [0.05, 7.37, 48.41], [1.53, 0.56, 48.04], [1.25, 5.81, 47.82], [4.54, 6.64, 46.82], [1.82, 3.25, 46.68], [1.97, 1.55, 46.68], [5.58, 4.57, 46.6], [3.7, 1.18, 46.3], [0.94, 0.85, 45.38], [2.72, 6.81, 45.34], [4.85, 1.0, 44.93], [4.38, 7.82, 44.21], [0.91, 5.25, 44.84], [3.74, 5.1, 44.59], [4.7, 2.36, 43.87], [2.54, 3.38, 43.73], [5.34, 5.85, 43.12], [1.9, 7.06, 43.09], [0.92, 4.13, 42.27], [3.73, 4.06, 42.08], [1.9, 1.55, 42.08], [2.2, 8.19, 41.81], [5.31, 2.54, 41.47], [3.9, 8.0, 41.28], [1.1, 7.71, 40.45], [2.5, 4.83, 40.27], [5.01, 7.51, 39.93], [4.72, 5.83, 39.66], [0.92, 3.32, 39.66], [3.73, 3.25, 39.47], [4.7, 0.31, 38.65], [2.5, 1.51, 38.55], [5.31, 4.05, 38.05], [1.9, 5.24, 37.96], [0.92, 2.31, 37.13], [3.73, 2.24, 36.94], [1.9, 8.05, 36.95], [2.2, 6.37, 36.67], [5.31, 0.73, 36.34], [3.9, 6.18, 36.15], [1.1, 5.89, 35.32], [2.5, 3.02, 35.14], [5.01, 5.69, 34.8], [4.72, 4.01, 34.53], [0.92, 1.51, 34.53], [3.73, 1.44, 34.33], [4.71, 6.83, 33.52], [2.57, 8.05, 33.38], [5.33, 2.23, 32.91], [1.95, 3.32, 32.8], [0.91, 0.53, 32.0], [3.76, 0.48, 31.75], [1.98, 6.11, 31.76], [2.19, 4.41, 31.5], [5.32, 7.35, 31.13], [3.82, 4.07, 30.78], [1.01, 3.86, 30.22], [2.46, 1.29, 29.76], [5.03, 3.97, 29.44], [4.69, 2.53, 28.52], [1.1, 7.95, 29.48], [3.76, 8.06, 29.08], [4.91, 5.43, 28.48], [2.54, 6.36, 29.13]], "relaxed_positions_A": [[3.83, 5.84, 7.59], [3.94, 1.86, 7.66], [3.04, 0.0, 8.12], [0.73, 3.95, 8.29], [5.56, 5.93, 8.71], [0.02, 2.03, 8.79], [4.98, 8.03, 8.98], [2.85, 4.31, 8.78], [1.87, 6.19, 9.56], [1.8, 1.15, 9.68], [4.52, 5.35, 10.48], [4.77, 1.95, 10.74], [5.58, 8.25, 11.29], [2.13, 3.85, 11.28], [2.78, 5.98, 11.59], [2.78, 1.85, 11.55], [3.44, 8.02, 11.87], [5.61, 4.11, 12.0], [0.9, 6.11, 12.6], [1.09, 1.2, 12.83], [3.9, 5.37, 13.36], [3.71, 1.94, 13.61], [2.82, 8.31, 14.24], [0.64, 3.87, 14.31], [5.62, 6.02, 14.59], [0.0, 1.86, 14.59], [4.98, 8.03, 14.87], [2.8, 4.15, 14.94], [1.91, 6.1, 15.57], [1.72, 1.2, 15.82], [4.52, 5.37, 16.35], [4.72, 1.94, 16.59], [5.61, 8.31, 17.22], [2.17, 3.87, 17.3], [2.81, 6.02, 17.57], [2.81, 1.86, 17.58], [3.45, 8.03, 17.85], [0.01, 4.15, 17.93], [0.9, 6.1, 18.56], [1.09, 1.2, 18.8], [3.9, 5.37, 19.33], [3.71, 1.94, 19.58], [2.82, 8.31, 20.21], [0.64, 3.87, 20.28], [5.62, 6.02, 20.56], [0.0, 1.86, 20.56], [4.98, 8.03, 20.84], [2.8, 4.15, 20.91], [1.91, 6.1, 21.54], [1.72, 1.2, 21.79], [4.52, 5.37, 22.32], [4.71, 1.92, 22.55], [0.03, 0.02, 23.24], [2.22, 3.88, 23.26], [2.84, 6.0, 23.55], [2.82, 1.88, 23.5], [3.44, 8.05, 23.89], [0.03, 4.13, 23.87], [0.9, 6.09, 24.45], [1.12, 1.32, 24.73], [3.98, 5.23, 25.3], [3.8, 2.21, 25.53], [2.91, 0.04, 26.15], [0.77, 3.86, 26.19], [0.04, 6.06, 26.47], [0.09, 1.8, 26.65], [5.05, 8.09, 26.44], [2.87, 3.82, 26.73], [2.04, 6.31, 27.09], [1.98, 1.7, 27.61], [0.05, 7.37, 48.38], [1.52, 0.55, 48.01], [1.24, 5.8, 47.79], [4.54, 6.63, 46.79], [1.82, 3.24, 46.66], [1.97, 1.54, 46.65], [5.57, 4.57, 46.58], [3.69, 1.18, 46.27], [0.93, 0.84, 45.36], [2.72, 6.8, 45.31], [4.85, 0.99, 44.9], [4.37, 7.81, 44.19], [0.91, 5.24, 44.82], [3.74, 5.1, 44.57], [4.7, 2.35, 43.85], [2.53, 3.37, 43.7], [5.34, 5.85, 43.09], [1.9, 7.05, 43.06], [0.91, 4.12, 42.24], [3.73, 4.05, 42.05], [1.9, 1.54, 42.06], [2.19, 8.18, 41.78], [5.3, 2.54, 41.44], [3.9, 7.99, 41.25], [1.09, 7.7, 40.43], [2.5, 4.83, 40.24], [5.0, 7.5, 39.9], [4.71, 5.82, 39.63], [0.91, 3.32, 39.64], [3.73, 3.25, 39.44], [4.7, 0.31, 38.62], [2.49, 1.51, 38.53], [5.3, 4.04, 38.02], [1.9, 5.23, 37.93], [0.91, 2.31, 37.11], [3.73, 2.24, 36.92], [1.9, 8.05, 36.93], [2.19, 6.36, 36.65], [5.3, 0.72, 36.31], [3.9, 6.18, 36.12], [1.09, 5.89, 35.29], [2.5, 3.01, 35.11], [5.0, 5.69, 34.77], [4.71, 4.01, 34.5], [0.91, 1.5, 34.5], [3.73, 1.43, 34.31], [4.71, 6.84, 33.5], [2.56, 8.06, 33.35], [5.32, 2.22, 32.89], [1.97, 3.3, 32.79], [0.91, 0.53, 31.96], [3.77, 0.48, 31.74], [1.99, 6.11, 31.75], [2.2, 4.4, 31.5], [5.3, 7.34, 31.11], [3.83, 4.07, 30.77], [1.01, 3.86, 30.23], [2.45, 1.28, 29.75], [5.04, 3.97, 29.44], [4.7, 2.52, 28.54], [1.07, 7.95, 29.45], [3.74, 8.05, 29.08], [4.92, 5.43, 28.48], [2.5, 6.36, 29.13]], "largest_force_eV_per_A": 0.016}, "notes_on_the_results": {"warnings": ["The comparison with measurements had no search of the whole zone, and took every spin–orbit shift from r²SCAN, so it doesn't test how the edges of BiInO₃ and Bi₂GeO₅ are found here."]}, "run_times": ["structure search with the learned potential PET-MAD and D3 (134 atoms): 652 s on 16 vCPUs (AMD EPYC).", "r²SCAN+rVV10 potentials and edges of a bulk crystal in our DFT code, 2 runs (16 to 20 atoms): 10 to 19 s each on 16 vCPUs (AMD EPYC).", "HSE06 band edges of a bulk crystal in our DFT code (20 atoms): 13 s on 60 vCPUs (AMD EPYC).", "HSE06 band edges of a bulk crystal in our DFT code (16 atoms): 34 s on 16 vCPUs (Intel Xeon).", "r²SCAN+rVV10 relaxation of a slab in our DFT code, 3 runs (64 to 134 atoms): 50 to 698 s each on 16 vCPUs (AMD EPYC, Intel Xeon).", "r²SCAN+rVV10 single point of a slab in our DFT code, 3 runs (64 to 134 atoms): 40 to 191 s each on 16 vCPUs (AMD EPYC, Intel Xeon).", "HSE06 band edges of BiInO₃, at listed points and over the zone, in our DFT code (20 atoms): 39 s on 16 vCPUs (Intel Xeon).", "HSE06 band edges of BiInO₃ over the zone, without and with spin–orbit coupling, each started from r²SCAN, in our DFT code (20 atoms): 426 s on 16 vCPUs (Intel Xeon).", "HSE06 band edges of Bi₂GeO₅, at listed points and over the zone, in our DFT code (16 atoms): 24 s on 16 vCPUs (Intel Xeon).", "HSE06 band edges of Bi₂GeO₅ over the zone, without and with spin–orbit coupling, each started from r²SCAN, in our DFT code (16 atoms): 368 s on 16 vCPUs (Intel Xeon)."]}